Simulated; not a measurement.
{"film": "amorphous In–Ga oxide (In:Ga = 1:2)", "defect": "an oxygen vacancy", "series": "Oxygen vacancies in amorphous In–Ga oxide (In:Ga = 1:2), from site to site", "method": "Plane-wave PAW DFT in our DFT code, at the one k-point (¼, ¼, ¼) and at the film's own fixed lattice. r²SCAN found the structures, with the middle of a smooth cutoff at 330 eV in the searches and then at 540 eV. HSE06, DD-PBE0 and HISS are single points at those structures, at 510 eV. DD-PBE0 has 1/ε∞ = 0.284 of exact exchange, by the film's calculated ε∞, and HISS is a double range-separated hybrid. An even number of electrons was relaxed without spin, and then tested for a lower magnetic state in r²SCAN, but in the hybrids only at saddles with a narrow gap. \"HSE06, relaxed\" is no single point, but has each structure converged again in HSE06. At each charge DFT relaxed starting structures about the site, and for a full shell that stayed there a learned potential proposed more. The lowest form at the site was taken, which needn't be the lowest in the cell. Where hops were searched, it then settled, step by step, into any lower minimum that it reaches with its electrons kept, either over less than 0.2 eV or, if that minimum is no hop away, by a way no higher than its lowest hop. Values are for the settled form unless they say otherwise. A vacancy lies at that O site of the perfect film which is left over when all O are matched to those by the least movement, so it can move while trapped electrons stay on some of the same metals. An ionised one often settles at another site, and its main level then includes that move. Annealing, which wasn't done, would let an ionised one find lower sites and the glass close up further about it, and so raise its levels. A hop moves an O or H by over 1.5 Å to another site, or changes what an H is bonded to. It keeps any trapped electrons at every minimum and saddle on its way, and in r²SCAN has a barrier back of at least 0.15 eV. Its barrier is r²SCAN's highest saddle over the start, with no zero-point energy or correction for images. Where it has several, those within 0.1 eV of that one were tested too, and some lower ones, as where its prefactor is large. Its rate adds the waiting time over any of them that lengthens the wait by a quarter or more in some method. An untested one may still be the slowest. A rate is along that one way, and counts no time in any minimum but the start. A hop's end may fall further. A single hop may be undone, so these aren't the activation energies of diffusion. Climbing-image nudged elastic bands (NEBs) ran towards the likeliest neighbouring minima. A saddle was sought at each hump, and any that converged was relaxed down both sides, until saddles, or NEBs with no hump, joined the two ends, or a few rounds had run. The lowest hops found are given, with each sort of end in turn. Rates are from harmonic transition-state theory with quantum modes and no thermal expansion, times Skodje and Truhlar's tunnelling factor for a parabolic barrier. A prefactor is one saddle's rate divided by exp(−barrier/kT), so it includes the zero-point energy, which the barrier leaves out. Every method's rate has r²SCAN's prefactor, in which any other mode within 15 cm⁻¹ of zero counts as 15. The modes are the whole cell's, at the lower cutoff. Structures and charges are r²SCAN's. In, Ga and Zn count as bonded to O within 2.65, 2.35 and 2.5 Å, and to H within 2.45, 2.2 and 2.25. A bond to O is broken or made if it passes that by 0.15 Å on both sides. Coordinates are in Å from the O, the vacant site, the H or the middle of two H.", "film's_making": "The film is modelled by 8 cubic, periodic and stoichiometric cells of 180 atoms, with no surface and no hydrogen of their own. A learned potential cooled each from a melt, at 10 K/ps from 1,900 to 700 K, at no pressure. r²SCAN relaxed the cells to zero pressure, though a cube keeps a shear stress of about 1 GPa, and aged them: it put a vacancy (neutral, and +2) or a proton at each O, or a hydride beside each metal atom, relaxed, undid that and relaxed again, and kept any form that was over 0.04 eV lower with no O–O or metal–metal bond. A wider search can still find lower ones. A sputtered or ALD film isn't made so, and its structure may differ.", "known_errors": "At 34 sites r²SCAN's search was repeated with twice the effort and another seed. Of their 50 lowest barriers, 37 stayed within 0.05 eV. The rest moved by a median of 24%, and three several-fold, mostly as the defect began in another form. At the full cutoff and with opposite finite differences, 12 hops' r²SCAN prefactors moved by 0.08 of a decade (root mean square; 20%), but the harmonic approximation itself wasn't tested. Converged again in cells eight times as large, in r²SCAN at the lower cutoff, 61 barriers moved by 0.10 eV (root mean square; 12% of their mean), and most where the defect rearranges the film widely. Nine more had saddles whose filled level lay over r²SCAN's conduction edge or within 0.3 eV of it, and at least four of those ionised. Even with their electrons kept at the defect, the nine fell by 25% on average (17% in HSE06 at those structures), and two by over 75%. At the same structures, 31 r²SCAN barriers differed in VASP by 0.05 eV (root mean square; 6%). Against the RPA at the same structures, 36 barriers of defects with H were on average 12% lower in r²SCAN, and 7 to 8% in HSE06 and DD-PBE0, while HISS's scattered by 12%. For 24 of bare vacancies, the root mean square difference was 5% in HSE06 and DD-PBE0, 10% in r²SCAN and 14% in HISS. ", "lab_check": "We found no measured barrier or rate that is known to be this defect's, so these values are unchecked. Models of films' anneals and transistors' drift that were built on like calculations have missed their tests against measurements.", "cell": {"atoms": "In24 Ga48 O108", "side_Å": 13.11, "film's_density_g/cm³": 5.82}, "site": "cell 7, site 124 (In2Ga2), an O that was chosen at random, apart from its cell's others", "charges": [{"charge": "+2", "start": {"vacant_O_site_in_the_perfect_film,_which_isn't_the_chosen_one": {"its_metals_(and_how_many_O_each_has)": "Ga at 1.80 Å (4 O), In at 2.13 Å (5 O), In at 2.20 Å (6 O)", "Bader_charge_e": -1.28, "electron's_potential_energy_over_the_mean_at_O_eV": 0.9}}, "search": "20 relaxations at neighbouring places, 70 NEBs and 69 saddles, after pooling with another search in this cell", "hops": [{"hop": "the vacancy moves", "saddles_on_the_way": 4, "at_the_highest": "a rearrangement on the way", "film's_change": {"furthest_move": "In by 1.67 Å", "move_over_0.5_Å": "3 In, 13 O and 5 Ga", "bonds_broken": "6 In–O and 3 Ga–O", "bonds_made": "6 In–O and 6 Ga–O"}, "saddle": {"its_unstable_mode_moves_most": "In", "moving_O's_metals": "Ga at 1.83 Å (4 O), In at 2.05 Å (6 O), In at 2.42 Å (7 O), In at 2.64 Å (5 O)", "atoms_within_3.5_Å_of_the_moving_O_xyz": "O 0.00 0.00 0.00; Ga 1.66 -0.37 0.67; In -0.26 0.47 -1.98; In -1.29 -1.86 0.85; O -2.39 -0.35 -0.76; O 0.83 -1.63 1.82; In -2.33 1.00 0.74; O -1.65 -0.32 2.28; O -1.10 2.43 -1.21; O 2.36 1.17 1.39; O 0.24 -1.49 -2.67; O 3.18 -0.83 -0.22", "imaginary_wavenumber_cm⁻¹": 82}, "end": {"metals_about_the_emptied_site": "In2Ga"}, "end_over_the_start_eV": {"r²SCAN": 1.14, "HSE06": 1.27, "DD-PBE0": 1.37, "HISS": 1.72, "HSE06, relaxed": 1.28}, "barrier_eV": {"r²SCAN": 1.34, "HSE06": 1.5, "DD-PBE0": 1.61, "HISS": 1.97, "HSE06, relaxed": 1.51}, "barrier's_range_across_methods": {"eV": 0.63, "percent_of_their_mean": 40}, "zero-point_change_eV": -0.11, "rates": {"100 °C": {"prefactor_THz": 210.0, "log10_of_the_rate_per_second": {"r²SCAN": -3.8, "HSE06": -5.9, "DD-PBE0": -7.4, "HISS": -12.3, "HSE06, relaxed": -6.1}, "range_in_decades": 8.5}, "250 °C": {"prefactor_THz": 120.0, "log10_of_the_rate_per_second": {"r²SCAN": 1.2, "HSE06": -0.4, "DD-PBE0": -1.4, "HISS": -4.9, "HSE06, relaxed": -0.5}, "range_in_decades": 6.1}, "400 °C": {"prefactor_THz": 98.0, "log10_of_the_rate_per_second": {"r²SCAN": 3.9, "HSE06": 2.8, "DD-PBE0": 2.0, "HISS": -0.8, "HSE06, relaxed": 2.7}, "range_in_decades": 4.7}}}, {"hop": "the vacancy moves", "saddles_on_the_way": 6, "film's_change": {"furthest_move": "O by 2.26 Å", "move_over_0.5_Å": "24 O, 6 In and 10 Ga", "bonds_broken": "12 In–O and 8 Ga–O", "bonds_made": "10 In–O and 9 Ga–O"}, "saddle": {"its_unstable_mode_moves_most": "O", "moving_O's_metals": "Ga at 1.80 Å (4 O), In at 2.02 Å (5 O)", "atoms_within_3.5_Å_of_the_moving_O_xyz": "O 0.00 0.00 0.00; Ga -1.43 -0.58 0.92; In 1.20 -1.62 -0.11; Ga -0.41 0.13 -2.35; O -0.86 1.90 -1.67; O 1.07 -1.18 -2.20; O -1.53 -2.37 0.37; O -2.47 1.03 1.01; O 1.93 2.32 -0.52; Ga -2.41 1.94 -0.62; O -1.53 -1.40 -2.43; O 3.15 -0.56 -0.34; Ga 0.93 2.61 -2.06; O 1.59 -2.49 1.77; O -1.99 -1.08 2.61; In 3.16 1.19 0.84; O -0.50 1.29 3.20", "imaginary_wavenumber_cm⁻¹": 62}, "end": {"metals_about_the_emptied_site": "In2Ga2"}, "end_over_the_start_eV": {"r²SCAN": 1.6, "HSE06": 1.72, "DD-PBE0": 1.85, "HISS": 2.29, "HSE06, relaxed": 1.71}, "barrier_eV": {"r²SCAN": 1.97, "HSE06": 2.12, "DD-PBE0": 2.26, "HISS": 2.72, "HSE06, relaxed": 2.13}, "barrier's_range_across_methods": {"eV": 0.75, "percent_of_their_mean": 34}, "zero-point_change_eV": -0.13, "rates": {"100 °C": {"prefactor_THz": 1000.0, "log10_of_the_rate_per_second": {"r²SCAN": -11.6, "HSE06": -13.7, "DD-PBE0": -15.5, "HISS": -21.7, "HSE06, relaxed": -13.7}, "range_in_decades": 10.1}, "250 °C": {"prefactor_THz": 560.0, "log10_of_the_rate_per_second": {"r²SCAN": -4.2, "HSE06": -5.7, "DD-PBE0": -7.0, "HISS": -11.4, "HSE06, relaxed": -5.8}, "range_in_decades": 7.2}, "400 °C": {"prefactor_THz": 440.0, "log10_of_the_rate_per_second": {"r²SCAN": -0.1, "HSE06": -1.3, "DD-PBE0": -2.3, "HISS": -5.7, "HSE06, relaxed": -1.3}, "range_in_decades": 5.6}}}, {"hop": "the vacancy moves", "saddles_on_the_way": 5, "at_the_highest": "a rearrangement on the way", "film's_change": {"furthest_move": "O by 2.44 Å", "move_over_0.5_Å": "13 O, 6 Ga and 2 In", "bonds_broken": "6 In–O and 8 Ga–O", "bonds_made": "5 In–O and 6 Ga–O"}, "saddle": {"its_unstable_mode_moves_most": "In", "moving_O's_metals": "Ga at 1.83 Å (4 O), Ga at 1.95 Å (5 O), In at 2.29 Å (5 O), In at 2.50 Å (6 O)", "atoms_within_3.5_Å_of_the_moving_O_xyz": "O 0.00 0.00 0.00; Ga 0.10 1.66 -0.76; Ga -1.29 -1.46 -0.14; In 0.34 -0.29 2.25; In 2.44 -0.38 -0.33; O -0.31 -2.05 1.40; O 1.88 1.68 -0.23; O -2.53 -0.30 -0.99; O 2.36 -0.60 1.70; O -0.79 -2.72 -1.45; O -0.70 3.13 0.02; O -0.43 2.01 -2.48; O 2.48 0.03 -2.42", "imaginary_wavenumber_cm⁻¹": 42}, "end": {"metals_about_the_emptied_site": "InGa3"}, "end_over_the_start_eV": {"r²SCAN": 1.77, "HSE06": 1.91, "DD-PBE0": 1.99, "HISS": 2.2, "HSE06, relaxed": 1.9}, "barrier_eV": {"r²SCAN": 2.08, "HSE06": 2.2, "DD-PBE0": 2.29, "HISS": 2.56, "HSE06, relaxed": 2.2}, "barrier's_range_across_methods": {"eV": 0.48, "percent_of_their_mean": 21}, "zero-point_change_eV": -0.09, "rates": {"100 °C": {"prefactor_THz": 1700.0, "log10_of_the_rate_per_second": {"r²SCAN": -12.9, "HSE06": -14.4, "DD-PBE0": -15.7, "HISS": -19.4, "HSE06, relaxed": -14.5}, "range_in_decades": 6.5}, "250 °C": {"prefactor_THz": 1300.0, "log10_of_the_rate_per_second": {"r²SCAN": -4.9, "HSE06": -6.1, "DD-PBE0": -7.0, "HISS": -9.6, "HSE06, relaxed": -6.1}, "range_in_decades": 4.6}, "400 °C": {"prefactor_THz": 1100.0, "log10_of_the_rate_per_second": {"r²SCAN": -0.5, "HSE06": -1.4, "DD-PBE0": -2.1, "HISS": -4.1, "HSE06, relaxed": -1.4}, "range_in_decades": 3.6}}, "notes": ["Its prefactor is unusually large, as the modes are much softer at the saddle. The harmonic rate may be too high, or another of its saddles may limit it."]}]}, {"charge": "0", "start": {"vacant_O_site_in_the_perfect_film": {"its_metals_(and_how_many_O_each_has)": "Ga at 1.94 Å (5 O), Ga at 2.03 Å (6 O), In at 2.16 Å (5 O), In at 2.36 Å (6 O)", "Bader_charge_e": -1.32, "electron's_potential_energy_over_the_mean_at_O_eV": -0.01}, "trapped_electrons": {"of_the_highest_filled_level": "In with 2 O has 40% (and gains 1.02 e)"}}, "search": "14 relaxations at neighbouring places, 14 NEBs and 15 saddles", "ionising": "It can give electrons to the conduction band. In r²SCAN the lowest such way found has its top 0.53 eV over the start. That is only an upper bound, and has no rate, since the band lies well over its true edge at this k-point. That way is lower than any hop that was found at this charge, so in r²SCAN it would probably ionise first.", "hops": [{"hop": "the vacancy moves", "saddles_on_the_way": 1, "film's_change": {"furthest_move": "O by 2.69 Å", "move_over_0.5_Å": "4 O and 1 In", "bonds_broken": "3 In–O and 1 Ga–O", "bonds_made": "4 In–O and 3 Ga–O"}, "saddle": {"its_unstable_mode_moves_most": "O", "moving_O's_metals": "Ga at 1.88 Å (4 O), In at 2.16 Å (4 O), In at 2.23 Å (5 O), In at 2.49 Å (4 O)", "atoms_within_3.5_Å_of_the_moving_O_xyz": "O 0.00 0.00 0.00; Ga 0.76 1.65 -0.49; In 1.44 -1.49 0.60; In -1.18 -1.05 -1.57; In -2.08 1.28 0.47; O 2.34 1.15 -1.40; O 1.52 2.35 1.04; O -0.55 0.39 -2.92; O 0.69 -1.84 -2.27; O -2.01 -2.27 -0.10; O 0.28 -2.17 2.21; O -0.29 2.85 -1.49; O 2.45 -0.63 2.23", "imaginary_wavenumber_cm⁻¹": 110}, "end": {"trapped_electrons": {"of_the_highest_filled_level": "In with 3 O has 22% (and gains 0.74 e), Ga with 3 O has 13% (and gains 0.45 e)", "closest_of_those_metals": "In–Ga at 2.67 Å, against 2.92 in the perfect film"}, "metals_about_the_emptied_site": "In2Ga"}, "end_over_the_start_eV": {"r²SCAN": -0.07, "HSE06": 0.09, "DD-PBE0": 0.12, "HISS": 0.2, "HSE06, relaxed": 0.08}, "barrier_eV": {"r²SCAN": 0.79, "HSE06": 1.01, "DD-PBE0": 1.15, "HISS": 1.35, "HSE06, relaxed": 1.02}, "barrier's_range_across_methods": {"eV": 0.56, "percent_of_their_mean": 52}, "zero-point_change_eV": -0.08, "rates": {"100 °C": {"prefactor_THz": 200.0, "log10_of_the_rate_per_second": {"HSE06": 0.7, "DD-PBE0": -1.2, "HISS": -3.9, "HSE06, relaxed": 0.5}, "range_in_decades": 4.6}, "250 °C": {"prefactor_THz": 160.0, "log10_of_the_rate_per_second": {"HSE06": 4.5, "DD-PBE0": 3.1, "HISS": 1.2, "HSE06, relaxed": 4.4}, "range_in_decades": 3.3}, "400 °C": {"prefactor_THz": 140.0, "log10_of_the_rate_per_second": {"HSE06": 6.6, "DD-PBE0": 5.5, "HISS": 4.0, "HSE06, relaxed": 6.5}, "range_in_decades": 2.6}}, "notes": ["At the saddle, in r²SCAN, the highest filled level lies over the conduction edge or within 0.3 eV of it, so in a larger cell the band may take its electrons."]}]}], "note_on_the_runs": "A run of rough relaxations has up to four, with the time of all and the steps of the longest.", "run_times": ["rough r²SCAN relaxations of a search, in our DFT code, 11 runs (179 atoms): 211 to 1,223 s each on 4 vCPUs (AMD EPYC, AMD EPYC 9755, Intel Xeon).", "rough r²SCAN bands, with their saddles and descents, in our DFT code, 34 runs (179 atoms): 490 to 5,191 s each on 4 vCPUs (AMD EPYC, Intel Xeon).", "rough r²SCAN bands, with their saddles and descents, in our DFT code, 50 runs (179 atoms): 201 to 2,109 s each on 8 vCPUs (AMD EPYC, AMD EPYC 9755, AMD EPYC 9845, Intel Xeon).", "a rough r²SCAN saddle and its descents, in our DFT code, 6 runs (179 atoms): 377 to 649 s each on 4 vCPUs (AMD EPYC, AMD EPYC 9755).", "r²SCAN saddle search and single point, in our DFT code, 5 runs (179 atoms): 237 to 794 s each on 8 vCPUs (AMD EPYC, AMD EPYC 9755, Intel Xeon).", "single points in HSE06, DD-PBE0, HISS, with the search for lower states, in our DFT code, 8 runs (179 atoms): 38 to 117 s each on one H100.", "HSE06 saddle search and single point, in our DFT code, 4 runs (179 atoms): 29 to 50 s each on one H100.", "r²SCAN relaxation and single point, in our DFT code, 4 runs (179 atoms): 203 to 383 s each on 8 vCPUs (AMD EPYC, AMD EPYC 9755).", "HSE06 relaxation and single point, in our DFT code, 4 runs (179 atoms): 22 to 26 s each on one H100.", "the whole cell's rough r²SCAN force constants, by finite differences, in our DFT code, 6 runs (179 atoms): 188 to 293 s each on one H100."]}